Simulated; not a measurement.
{"material": "P4₂/mnm CoF₂(100) on Pnma Ca₂Ge(001)", "family": "junctions of semiconductors and insulators", "design": {"substrate": "Ca2Ge", "film": "CoF2", "fit": 1}, "method": "One abrupt interface between two stoichiometric slabs in vacuum, at 0 K, with the film strained to the substrate. Indices are on the axes of each space group's standard setting. Each crystal was relaxed beforehand in r²SCAN+rVV10 in VASP. The learned potential PET-MAD ranked its faces and endings, and with D3 chose the arrangement, and but for magnetic metals and some other magnets set the film's thinning and inner displacements and each slab's far face, which DFT holds as they are. r²SCAN+rVV10 in our DFT code (PAW, 480 eV, dipole correction) relaxed up to 6 Å on each side of the interface, and the same atoms of each slab alone, for up to three pairs of endings. The values are those of the pair with the highest work of separation less the cost of its two cuts, which is the potential's less what the bare slabs gain in DFT. Band edges are those of the unstrained bulk crystals in HSE06, plus any spin–orbit shift from r²SCAN in VASP, lined up by the atoms' potentials in each slab's middle, and followed to the interface along any field there.", "check_against_measurements": {"summary": "The valence offsets were compared with published measurements on 103 pairs, whatever face was measured, and the conduction offsets on 40, many of them derived from measured gaps. They were 0.91 and 0.93 eV off (root mean square). Half of the valence offsets were within 0.38 eV, but 19 missed by over 1 eV, and the worst by 3.9 eV. Sorted afterwards, those with a face that is said to be made neutral by a partly filled plane, or with a warning of a field, did no better than predicting no change, and those with a gap of over 6 eV were about 1.2 eV off. The work and the dipole are unchecked. About a fifth of the library was added after this comparison: most of its magnets, ordered alloys and semimetals, every crystal of over 24 atoms, and those with Pr, Nd or a noble gas.", "properties": {"valence offset": {"bar": "missed, with a mean error in a change of 0.92 eV, against a bar of 0.35 and 1.76 for predicting no change", "least_change_taken_as_resolved": "0.95 eV"}, "conduction offset": {"bar": "missed, with a mean error in a change of 0.70 eV, against a bar of 0.35 and 1.42 for predicting no change", "least_change_taken_as_resolved": "0.95 eV"}}}, "warnings": ["HSE06 can miss a magnet's gap by over 1 eV. It makes those of iron(III)'s and chromium(III)'s oxides too wide, and those of manganese(II)'s compounds too narrow.", "Nothing tests how far the two crystals would react in time, or whether this interface could be grown. Other faces, endings or oxygen contents can give very different values."], "caution": "Some of these results are doubtful; see the notes after them.", "substrate": {"formula": "Ca2Ge", "space_group": "Pnma", "lattice_lengths_A": [7.615, 4.823, 8.999], "face": "(001)", "cells_in_the_ending": 1, "outer_planes_before_relaxing": "Ca, CaGe at 0.8 Å, CaGe at 2.4 Å", "on_the_relaxed_bare_face": "each element's outermost atom lies at a depth of 0.0 Å for Ca and 0.7 Å for Ge", "hse06_gap_eV": 0.69, "r2scan_rvv10_gap_without_spin_orbit_coupling_eV": 0.56, "spin_orbit_coupling_included": true, "bare_ionisation_energy_eV": 2.73, "bare_electron_affinity_eV": 2.03}, "film": {"formula": "CoF2", "space_group": "P4_2/mnm", "lattice_lengths_A": [4.632, 4.632, 3.179], "face": "(100)", "cells_in_the_ending": 1, "outer_planes_before_relaxing": "F, Co at 0.9 Å, F at 1.8 Å, F at 2.3 Å", "on_the_relaxed_bare_face": "each element's outermost atom lies at a depth of 0.0 Å for F and 1.0 Å for Co", "space_group_note": "The group is that without the spins. The cell was relaxed in a magnetic order of lower symmetry.", "note": "The lattice lengths are the unstrained crystal's, and the bare levels the strained film's.", "hse06_gap_eV": 4.97, "r2scan_rvv10_gap_without_spin_orbit_coupling_eV": 1.71, "spin_orbit_coupling_included": false, "bare_ionisation_energy_eV": 8.26, "bare_electron_affinity_eV": 3.29}, "fit": "5 cells of CoF₂(100) on 2 of Ca₂Ge(001), with [010] along [010], in 73.5 Å² and 180 atoms; the film is strained by +4.1% and −4.2% in the plane and −0.1% along its normal", "values": {"valence_offset_eV": -2.94, "conduction_offset_eV": 1.33, "work_of_separation_J_per_m2": 2.0, "shortest_distance_across_A": 2.13, "interface_dipole_eV": 2.59, "alignment": "straddling (type I), with the lower conduction edge in Ca₂Ge and the higher valence edge in Ca₂Ge"}, "standard_errors": {}, "definitions": {"valence_offset_eV": "The film's valence edge less the substrate's.", "conduction_offset_eV": "The film's conduction edge less the substrate's.", "work_of_separation_J_per_m2": "The energy to part the interface into two relaxed slabs, with the film still strained.", "shortest_distance_across_A": "The shortest distance between an atom of the substrate and one of the film.", "interface_dipole_eV": "How far joining raises the film's levels against the substrate's, from where a common vacuum level puts them."}, "search": ["the learned potential PET-MAD, with D3's dispersion, relaxed 32 placings, and has a work of separation of 2.12 J/m² for this one", "Ca₂Ge ends, before relaxing and in one cell of its face, in Ca, CaGe at 0.8 Å, CaGe at 2.4 Å", "CoF₂ ends, before relaxing and in one cell of its face, in F, Co at 0.9 Å, F at 1.8 Å, F at 2.3 Å", "the potential has no spin, and was given Zn in place of Co"], "other_endings": [], "bonding": "shortest distance across 2.13 Å (F–Ca, the film's atom first); contacts within 1.17 times their covalent radii and 0.7 Å of both atoms' shortest: F–Ca 13.6 per nm² at 2.13–2.47 Å, Co–Ge 4.1 per nm² at 2.35–2.52 Å, Co–Ca 1.4 per nm² at 2.87 Å", "magnetism": ["bulk CoF₂ is antiferromagnetic, with 2.7 µB on Co, which came lowest from 7 collinear starts in VASP's r²SCAN before it was relaxed; longer and non-collinear orders weren't tried, and the real crystal's may differ", "in our DFT code's spheres, which differ from VASP's, its magnetic atoms nearest the interface have 2.1 to 2.6 µB on Co, against 2.5 µB on Co at the bare face; inside the slab they have 2.6 µB on Co", "CoF₂'s cells are counted as magnetic ones, and its slab's moments needn't cancel", "with spins started as in the bulk, the joined cell has −0.8 µB, and its parts 0.0"], "moments_of_the_structures_atoms_bohr_magnetons": [-0.0, -0.0, -0.0, -0.0, -0.0, 0.0, -0.0, -0.0, -0.0, -0.0, -0.0, -0.0, -0.0, -0.0, -0.0, -0.0, -0.0, 0.0, -0.0, -0.01, 0.0, -0.0, -0.03, 0.01, 0.02, 0.03, 0.06, 0.01, 0.08, -0.0, -0.0, -0.0, -0.0, -0.0, -0.0, 0.0, 0.0, -0.0, -0.0, -0.0, -0.0, -0.0, -0.0, -0.0, -0.0, -0.0, -0.0, 0.0, 0.0, -0.01, -0.0, 0.0, -0.0, 0.01, 0.02, 0.04, 0.03, 0.0, 0.07, 0.0, -0.1, -2.52, -0.02, 0.03, 2.59, 0.03, -0.03, -2.59, -0.03, 0.03, 2.59, 0.03, -0.03, -2.59, -0.03, 0.03, 2.59, 0.03, -0.03, -2.58, -0.06, 0.03, 2.25, 0.04, -0.1, -2.52, -0.02, 0.03, 2.59, 0.03, -0.03, -2.59, -0.03, 0.03, 2.59, 0.03, -0.03, -2.59, -0.03, 0.03, 2.59, 0.03, -0.03, -2.57, -0.02, 0.01, 2.46, 0.04, -0.1, -2.52, -0.02, 0.03, 2.59, 0.03, -0.03, -2.59, -0.03, 0.03, 2.59, 0.03, -0.03, -2.59, -0.03, 0.03, 2.58, 0.03, -0.03, -2.56, -0.05, 0.02, 2.1, 0.07, -0.1, -2.52, -0.02, 0.03, 2.59, 0.03, -0.03, -2.59, -0.03, 0.03, 2.59, 0.03, -0.03, -2.59, -0.03, 0.03, 2.57, 0.03, -0.03, -2.57, -0.05, 0.02, 2.34, 0.04, -0.1, -2.52, -0.02, 0.03, 2.59, 0.03, -0.03, -2.59, -0.03, 0.03, 2.59, 0.03, -0.03, -2.59, -0.03, 0.03, 2.59, 0.03, -0.02, -2.59, -0.03, 0.01, 2.56, 0.06], "structure": {"cell_A": [[4.823, 0.0, 0.0], [0.0, 15.231, 0.0], [0.0, 0.0, 53.76]], "symbols": "Ca Ge Ca Ca Ge Ca Ca Ge Ca Ca Ge Ca Ca Ge Ca Ca Ge Ca Ca Ge Ca Ca Ge Ca Ca Ge Ca Ca Ge Ca Ca Ge Ca Ca Ge Ca Ca Ge Ca Ca Ge Ca Ca Ge Ca Ca Ge Ca Ca Ge Ca Ca Ge Ca Ca Ge Ca Ca Ge Ca F Co F F Co F F Co F F Co F F Co F F Co F F Co F F Co F F Co F F Co F F Co F F Co F F Co F F Co F F Co F F Co F F Co F F Co F F Co F F Co F F Co F F Co F F Co F F Co F F Co F F Co F F Co F F Co F F Co F F Co F F Co F F Co F F Co F F Co F F Co F F Co F F Co F F Co F F Co F F Co F", "substrate_atoms": 60, "positions_from_the_learned_potential_A": [[3.62, 3.53, 6.72], [1.2, 1.95, 7.38], [1.2, 6.62, 7.38], [3.61, 1.08, 8.88], [3.61, 5.69, 9.0], [1.2, 3.7, 9.77], [1.21, 7.52, 11.05], [3.62, 1.93, 11.73], [3.62, 4.98, 11.97], [1.21, 2.63, 13.34], [1.21, 5.68, 13.58], [3.62, 0.14, 14.26], [3.62, 3.95, 15.55], [1.21, 1.88, 16.23], [1.21, 6.44, 16.47], [3.62, 1.17, 17.84], [3.62, 5.74, 18.08], [1.21, 3.67, 18.76], [1.21, 7.47, 20.05], [3.62, 1.93, 20.73], [3.62, 4.98, 20.97], [1.21, 2.63, 22.34], [1.21, 5.68, 22.58], [3.62, 0.14, 23.27], [3.61, 3.77, 24.67], [1.2, 1.89, 25.15], [1.2, 6.19, 25.79], [3.6, 0.92, 26.93], [3.61, 5.32, 27.49], [1.15, 3.16, 28.08], [3.62, 11.15, 6.72], [1.2, 9.57, 7.38], [1.2, 14.23, 7.38], [3.61, 8.7, 8.88], [3.61, 13.31, 9.0], [1.2, 11.32, 9.77], [1.21, 15.13, 11.05], [3.62, 9.55, 11.73], [3.62, 12.6, 11.97], [1.21, 10.25, 13.34], [1.21, 13.3, 13.58], [3.62, 7.76, 14.26], [3.62, 11.56, 15.55], [1.21, 9.49, 16.23], [1.21, 14.06, 16.47], [3.62, 8.79, 17.84], [3.62, 13.35, 18.08], [1.21, 11.28, 18.76], [1.21, 15.09, 20.05], [3.62, 9.55, 20.73], [3.62, 12.6, 20.97], [1.21, 10.25, 22.34], [1.21, 13.3, 22.58], [3.62, 7.72, 23.3], [3.59, 11.4, 24.53], [1.23, 9.21, 25.08], [1.19, 14.08, 25.44], [3.6, 8.7, 26.96], [3.58, 13.19, 26.87], [1.13, 11.44, 27.71], [0.74, 13.06, 47.04], [1.31, 14.58, 46.02], [2.38, 13.06, 45.13], [4.73, 14.59, 44.58], [3.76, 13.06, 43.66], [2.82, 14.58, 42.72], [0.41, 13.06, 42.28], [1.34, 14.59, 41.33], [2.27, 13.07, 40.38], [4.68, 14.59, 39.96], [3.75, 13.06, 39.01], [2.83, 14.58, 38.07], [0.42, 13.06, 37.65], [1.34, 14.59, 36.7], [2.27, 13.07, 35.76], [4.68, 14.59, 35.33], [3.75, 13.06, 34.39], [2.84, 14.61, 33.39], [0.39, 13.07, 32.91], [1.38, 14.55, 32.03], [2.35, 13.15, 30.96], [4.72, 14.49, 30.56], [3.63, 13.1, 29.38], [2.89, 1.99, 28.76], [0.74, 0.88, 47.04], [1.31, 2.4, 46.02], [2.38, 0.88, 45.13], [4.73, 2.4, 44.58], [3.76, 0.88, 43.66], [2.82, 2.4, 42.72], [0.41, 0.88, 42.28], [1.34, 2.4, 41.33], [2.27, 0.88, 40.38], [4.68, 2.4, 39.96], [3.75, 0.88, 39.01], [2.83, 2.4, 38.07], [0.42, 0.87, 37.65], [1.34, 2.4, 36.7], [2.27, 0.88, 35.76], [4.68, 2.4, 35.33], [3.75, 0.88, 34.39], [2.88, 2.39, 33.38], [0.29, 0.9, 32.73], [1.38, 2.44, 32.09], [2.3, 0.9, 31.08], [0.06, 2.74, 30.39], [4.03, 0.98, 30.12], [0.38, 1.02, 28.44], [0.74, 3.92, 47.04], [1.31, 5.44, 46.02], [2.38, 3.92, 45.13], [4.73, 5.45, 44.58], [3.76, 3.92, 43.66], [2.82, 5.45, 42.72], [0.41, 3.92, 42.28], [1.34, 5.45, 41.33], [2.27, 3.93, 40.38], [4.68, 5.45, 39.96], [3.75, 3.92, 39.01], [2.83, 5.44, 38.07], [0.42, 3.92, 37.65], [1.34, 5.45, 36.7], [2.27, 3.93, 35.76], [4.68, 5.45, 35.33], [3.75, 3.92, 34.39], [2.89, 5.4, 33.36], [0.44, 3.89, 32.99], [1.35, 5.45, 32.12], [2.29, 3.89, 30.98], [4.71, 5.5, 30.79], [3.66, 4.28, 29.67], [2.63, 8.56, 28.92], [0.74, 6.97, 47.04], [1.31, 8.49, 46.02], [2.38, 6.97, 45.13], [4.73, 8.49, 44.58], [3.76, 6.97, 43.66], [2.82, 8.49, 42.72], [0.41, 6.97, 42.28], [1.34, 8.49, 41.33], [2.27, 6.97, 40.38], [4.68, 8.5, 39.96], [3.75, 6.97, 39.01], [2.83, 8.49, 38.07], [0.42, 6.97, 37.65], [1.34, 8.49, 36.7], [2.27, 6.97, 35.76], [4.68, 8.5, 35.33], [3.75, 6.97, 34.39], [2.83, 8.47, 33.42], [0.46, 6.96, 33.08], [1.31, 8.44, 32.1], [2.27, 6.9, 31.06], [4.69, 8.25, 30.65], [3.57, 6.9, 29.53], [0.08, 9.7, 28.39], [0.74, 10.01, 47.04], [1.31, 11.54, 46.02], [2.38, 10.02, 45.13], [4.73, 11.54, 44.58], [3.76, 10.02, 43.66], [2.82, 11.54, 42.72], [0.41, 10.02, 42.28], [1.34, 11.54, 41.33], [2.27, 10.02, 40.38], [4.68, 11.54, 39.96], [3.75, 10.02, 39.01], [2.83, 11.54, 38.07], [0.42, 10.01, 37.65], [1.34, 11.54, 36.7], [2.27, 10.02, 35.76], [4.68, 11.54, 35.33], [3.75, 10.02, 34.39], [2.8, 11.59, 33.4], [0.25, 10.06, 32.81], [1.36, 11.58, 32.0], [2.29, 9.96, 31.31], [0.09, 11.65, 30.35], [3.83, 9.92, 30.11], [2.69, 11.23, 29.16]], "relaxed_positions_A": [[3.62, 3.53, 6.72], [1.2, 1.95, 7.38], [1.2, 6.62, 7.38], [3.61, 1.08, 8.88], [3.61, 5.69, 9.0], [1.2, 3.7, 9.77], [1.21, 7.52, 11.05], [3.62, 1.93, 11.73], [3.62, 4.98, 11.97], [1.21, 2.63, 13.34], [1.21, 5.68, 13.58], [3.62, 0.14, 14.26], [3.62, 3.95, 15.55], [1.21, 1.88, 16.23], [1.21, 6.44, 16.47], [3.62, 1.17, 17.84], [3.62, 5.74, 18.08], [1.21, 3.67, 18.76], [1.21, 7.47, 20.05], [3.62, 1.93, 20.73], [3.62, 4.98, 20.97], [1.21, 2.63, 22.34], [1.21, 5.68, 22.58], [3.61, 0.15, 23.27], [3.6, 3.77, 24.66], [1.18, 1.86, 25.17], [1.18, 6.2, 25.71], [3.58, 0.98, 26.95], [3.59, 5.41, 27.38], [1.09, 3.23, 28.23], [3.62, 11.15, 6.72], [1.2, 9.57, 7.38], [1.2, 14.23, 7.38], [3.61, 8.7, 8.88], [3.61, 13.31, 9.0], [1.2, 11.32, 9.77], [1.21, 15.13, 11.05], [3.62, 9.55, 11.73], [3.62, 12.6, 11.97], [1.21, 10.25, 13.34], [1.21, 13.3, 13.58], [3.62, 7.76, 14.26], [3.62, 11.56, 15.55], [1.21, 9.49, 16.23], [1.21, 14.06, 16.47], [3.62, 8.79, 17.84], [3.62, 13.35, 18.08], [1.21, 11.28, 18.76], [1.21, 15.09, 20.05], [3.62, 9.55, 20.73], [3.62, 12.6, 20.97], [1.21, 10.25, 22.34], [1.21, 13.3, 22.58], [3.61, 7.74, 23.3], [3.58, 11.4, 24.57], [1.23, 9.24, 25.09], [1.17, 14.06, 25.46], [3.58, 8.62, 27.01], [3.56, 13.25, 26.93], [1.05, 11.57, 28.01], [0.75, 13.04, 46.97], [1.32, 14.56, 45.95], [2.39, 13.04, 45.06], [4.73, 14.56, 44.52], [3.76, 13.04, 43.6], [2.83, 14.56, 42.66], [0.42, 13.04, 42.21], [1.35, 14.56, 41.26], [2.27, 13.04, 40.31], [4.69, 14.56, 39.89], [3.76, 13.04, 38.95], [2.84, 14.56, 38.0], [0.43, 13.04, 37.58], [1.35, 14.56, 36.63], [2.27, 13.04, 35.69], [4.69, 14.56, 35.27], [3.76, 13.04, 34.32], [2.79, 14.58, 33.4], [0.39, 13.04, 32.92], [1.37, 14.54, 31.98], [2.41, 13.11, 31.04], [4.77, 14.45, 30.55], [3.61, 13.22, 29.28], [2.97, 2.22, 28.75], [0.75, 0.85, 46.97], [1.32, 2.38, 45.95], [2.39, 0.85, 45.06], [4.73, 2.38, 44.52], [3.76, 0.86, 43.6], [2.83, 2.38, 42.66], [0.42, 0.85, 42.21], [1.35, 2.38, 41.26], [2.27, 0.86, 40.31], [4.69, 2.38, 39.89], [3.76, 0.86, 38.95], [2.84, 2.37, 38.0], [0.43, 0.85, 37.58], [1.35, 2.38, 36.63], [2.27, 0.86, 35.69], [4.69, 2.38, 35.27], [3.76, 0.86, 34.32], [2.81, 2.36, 33.36], [0.29, 0.87, 32.77], [1.35, 2.43, 31.99], [2.32, 0.87, 31.07], [0.04, 2.71, 30.41], [3.96, 0.9, 30.0], [0.41, 1.06, 28.46], [0.75, 3.9, 46.97], [1.32, 5.42, 45.95], [2.39, 3.9, 45.06], [4.73, 5.42, 44.52], [3.76, 3.9, 43.6], [2.83, 5.42, 42.66], [0.42, 3.9, 42.21], [1.35, 5.42, 41.26], [2.27, 3.9, 40.31], [4.69, 5.43, 39.89], [3.76, 3.9, 38.95], [2.84, 5.42, 38.0], [0.43, 3.9, 37.58], [1.35, 5.42, 36.63], [2.27, 3.9, 35.69], [4.69, 5.43, 35.27], [3.76, 3.9, 34.32], [2.84, 5.4, 33.39], [0.45, 3.88, 33.01], [1.37, 5.41, 32.03], [2.3, 3.89, 30.99], [4.61, 5.45, 30.88], [3.61, 4.36, 29.51], [2.73, 8.46, 29.0], [0.75, 6.94, 46.97], [1.32, 8.47, 45.95], [2.39, 6.95, 45.06], [4.73, 8.47, 44.52], [3.76, 6.95, 43.6], [2.83, 8.47, 42.66], [0.42, 6.95, 42.21], [1.35, 8.47, 41.26], [2.27, 6.95, 40.31], [4.69, 8.47, 39.89], [3.76, 6.95, 38.95], [2.84, 8.47, 38.0], [0.43, 6.94, 37.58], [1.35, 8.47, 36.63], [2.27, 6.95, 35.69], [4.69, 8.47, 35.27], [3.76, 6.95, 34.32], [2.79, 8.46, 33.43], [0.48, 6.92, 33.07], [1.34, 8.39, 32.04], [2.29, 6.88, 31.07], [4.72, 8.21, 30.67], [3.71, 6.72, 29.54], [0.11, 9.67, 28.36], [0.75, 9.99, 46.97], [1.32, 11.51, 45.95], [2.39, 9.99, 45.06], [4.73, 11.52, 44.52], [3.76, 9.99, 43.6], [2.83, 11.52, 42.66], [0.42, 9.99, 42.21], [1.35, 11.52, 41.26], [2.27, 10.0, 40.31], [4.69, 11.52, 39.89], [3.76, 9.99, 38.95], [2.84, 11.51, 38.0], [0.43, 9.99, 37.58], [1.35, 11.52, 36.63], [2.27, 10.0, 35.69], [4.69, 11.52, 35.27], [3.76, 9.99, 34.32], [2.78, 11.54, 33.41], [0.28, 10.03, 32.79], [1.38, 11.57, 31.95], [2.35, 9.95, 31.31], [0.18, 11.59, 30.31], [3.85, 9.86, 30.06], [2.8, 11.29, 29.19]], "largest_force_eV_per_A": 0.079}, "notes_on_the_results": {"warnings": ["The joined cell has next to no gap in r²SCAN, so the offsets depend on how the states there are filled.", "CoF₂'s d shells can be filled in several ways of nearly equal energy, and no lower one was sought, in the bulk or in a slab. Its gap and the work are less sure for that.", "The joined cell has rearranged, moving an atom of F in CoF₂ by 3.0 Å, and another search could end elsewhere.", "The crystals have begun to react or mix, and the values include that. These atoms have lost at least half of their shortest bonds to their own crystal, and are bonded to the other: 2 F of CoF₂ (from Co to Ca)."]}, "run_times": ["structure search with the learned potential PET-MAD and D3 (180 atoms): 477 s on 16 vCPUs (Intel Xeon).", "r²SCAN+rVV10 potentials and edges of a bulk crystal in our DFT code, 2 runs (6 to 12 atoms): 6 s each on 16 vCPUs (AMD EPYC).", "HSE06 band edges of a bulk crystal in our DFT code, 2 runs (6 to 12 atoms): 8 to 10 s each on 16 vCPUs (AMD EPYC).", "r²SCAN+rVV10 relaxation of a slab in our DFT code (180 atoms): 4,108 s on 60 vCPUs (Intel Xeon).", "r²SCAN+rVV10 single point of a slab in our DFT code (180 atoms): 996 s on 60 vCPUs (Intel Xeon).", "r²SCAN+rVV10 relaxation of a slab in our DFT code, 2 runs (60 to 120 atoms): 218 to 499 s each on 16 vCPUs (AMD EPYC).", "r²SCAN+rVV10 single point of a slab in our DFT code, 2 runs (60 to 120 atoms): 169 to 1,082 s each on 16 vCPUs (AMD EPYC)."]}